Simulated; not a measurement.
{"what": "the Ge 2p XPS line, atom by atom", "series": ["the Ge 2p line in this stack, by the atom's bonds and depth, with typical atoms of the commonest and the most unlike bondings", "the Ge 2p line of a film, from that of the Ge beside it, by the film", "the Ge 2p line of Ge in each bonding at an interface, from that of the Ge there, by the stack"], "stack": "Ge on Si₀.₂₅Ge₀.₇₅(001)", "model": "The clean cell has 192 atoms and is 11.2 × 11.2 Å in the plane. It repeats 17 Å of Ge and 17 Å of Si₀.₂₅Ge₀.₇₅, with no vacuum. The cell is a coherent (001) superlattice of 17 Å of Ge and 17 Å of Si₀.₂₅Ge₀.₇₅, with Si₀.₂₅Ge₀.₇₅'s r²SCAN lattice constant in the plane (a = 5.610 Å). The Ge is compressed by 1.2%. The alloy is quasi-random, with nearly its mean composition in each plane, and its band edges are those of a small cell that was chosen to match larger random ones'. It was built from the ideal lattices, and r²SCAN relaxed its atoms and, with the alloy ordered, its period.", "method": "XPS binding energies by ΔSCF in VASP 6.6.1, with plane waves to 420 eV and PAW potentials, in the screened hybrid HSE06, the meta-GGA r²SCAN and the GGA PBEsol, each self-consistent. A binding energy is the total energy with one core electron taken from one atom, less the ground state's, with the atoms held. The valence electrons relax about the hole. The hole is spherical and has no spin, and the other core electrons are frozen, so there are no multiplets, spin–orbit splittings, satellites or widths. The structures were relaxed beforehand in our DFT code's HSE06. The runs have the one k-point (¼, ¼, ¼). The electron leaves the cell, and the hole's periodic images are removed by this study's own solution of Komsa and Pasquarello's model, with the layers' calculated optical permittivities. That leaves a lone hole at its nearest interface, with the thick layer on each side going on for ever, and with any layer of under 8.5 Å between them as it is. No layer has free carriers. The PAW files are Ge_d_GW and Si_GW. VASP's warning from BRMIX comes once, as a charged cell's run starts from neutral atoms' densities, and is harmless there. Where mixing didn't settle, a run went on by direct minimisation, and any error from FEXCP is that first try's.", "known_errors": "Against measurements, this study's HSE06 values (r²SCAN's at metals) were off on average by 0.32 eV (28.4%) in 55 shifts of atoms at interfaces or defects (with the right sign in 50 of the 51 of 0.3 eV or more), 0.33 eV (12.1%) in 16 shifts between layers (with the right sign in 16 of the 16 of 0.3 eV or more) and 0.42 eV (42% of a typical shift of 1 eV) in 38 lines counted from another element's or from a metal's Fermi level. Our marks are 25% with nine right signs in ten for each of the first two groups, and 0.5 eV for the third. By those, the first misses. Without GeO₂'s values, whose miss led us to change Ge's PAW file, the first group was 0.29 eV (26.6%) off, and the first misses. 49 more measured values have no calculated one. A measured peak's assignment to a bonding is itself often inferred, and some were measured on another shell, as Ga's and Ge's 3d. Of the shifts in the first two groups, Ge's 5 were 0.70 eV (39%) off, too small. As a test of the frozen core, HSE06's shifts between gas molecules were set against all-electron ΔSCF in PySCF: Ge 2p was, on average over 4 shifts, 0.04 eV (1%) too large. In r²SCAN, a cell of twice the area moved six shifts in three clean stacks by up to 0.04 eV (4% of a shift of 1 eV), and a 4 × 4 mesh of k-points by up to 0.01. A shift between two layers includes this model's interface dipole. Its error can only be judged from the band offsets, which have the functional's own error too.", "conventions": "A shift is positive where the binding energy is higher, and counts from a layer's mean line in the clean stack: Ge 2p from that of the Ge. A mean line is that of the layer's regular inner atoms, with their mean initial state and the mean screening of up to three of them. A shift's initial-state part is that of the core's Kohn–Sham level in the ground state, and its final-state part is the rest, which comes from how the hole is screened. Each binding energy is calculated as a difference from the same line in a gas. A shift uses no measured value. The valence edge of Ge is its bulk's, at the layer's middle in the clean stack, in each functional's own bands, and a crystal's includes spin–orbit coupling. Its distance from this cell's last filled level is our DFT code's, with r²SCAN's for PBEsol. A measurement from the Fermi level is higher by that level's height over the edge. An IAO charge is an atom's charge in our DFT code's intrinsic atomic orbitals, in HSE06, without the hole. Atoms keep their numbers in the clean stack. A depth counts from the plane that divides two layers, which an interface's own atoms can lie on either side of. Interface 1 is the (001) interface of Ge under Si₀.₂₅Ge₀.₇₅. Interface 2 is the (001) interface of Si₀.₂₅Ge₀.₇₅ under Ge.", "mean_lines": [{"line": "Ge 2p", "layer": "Ge", "inner_atoms": 64, "of_which_a_hole_counts_in_the_mean": 1, "shift_eV": "the zero", "Ge 2p binding energy from the valence edge of Ge, less that of gaseous GeH₄ from the vacuum, eV": {"HSE06": -7.5, "r²SCAN": -7.4, "PBEsol": -7.18}, "standard_deviation_of_their_initial_state_shifts_in_PBEsol_eV": 0.01, "slope_of_the_layer's_initial_state_shifts_along_z_in_PBEsol_eV_per_nm": 0.01, "part of the line that is screening by the other layers, in the continuum model, eV": 0.0}, {"line": "Ge 2p", "layer": "Si₀.₂₅Ge₀.₇₅", "inner_atoms": 48, "of_which_a_hole_counts_in_the_mean": 1, "shift_eV": {"HSE06": 0.02, "r²SCAN": 0.01, "PBEsol": 0.01}, "Ge 2p binding energy from the valence edge of Ge, less that of gaseous GeH₄ from the vacuum, eV": {"HSE06": -7.48, "r²SCAN": -7.38, "PBEsol": -7.17}, "standard_deviation_of_their_initial_state_shifts_in_PBEsol_eV": 0.02, "slope_of_the_layer's_initial_state_shifts_along_z_in_PBEsol_eV_per_nm": 0.0, "part of the line that is screening by the other layers, in the continuum model, eV": 0.0}], "atoms_with_a_hole": [{"atom": "Ge55", "place": "7.9 Å into the Ge from interface 1", "bonds_angstrom": {"Ge57": 2.443, "Ge64": 2.444, "Ge47": 2.448, "Ge42": 2.448}, "iao_charge": 0.0, "Ge 2p shift, eV": {"HSE06": 0.0, "r²SCAN": 0.0, "PBEsol": 0.01}, "parts_of_PBEsol's_shift_eV": {"initial_state": 0.01, "final_state": 0.0}}, {"atom": "Ge92", "place": "0.7 Å into the Ge from interface 1", "bonds_angstrom": {"Si100": 2.401, "Ge86": 2.446, "Ge84": 2.449, "Ge102": 2.452}, "iao_charge": -0.02, "Ge 2p shift, eV": {"HSE06": 0.0, "r²SCAN": -0.01, "PBEsol": 0.0}, "parts_of_PBEsol's_shift_eV": {"initial_state": -0.02, "final_state": 0.02}}, {"atom": "Ge103", "place": "0.7 Å into the Si₀.₂₅Ge₀.₇₅ from interface 1", "bonds_angstrom": {"Si105": 2.402, "Ge111": 2.45, "Ge89": 2.451, "Ge95": 2.455}, "iao_charge": -0.02, "Ge 2p shift, eV": {"HSE06": 0.02, "r²SCAN": 0.02, "PBEsol": 0.02}, "parts_of_PBEsol's_shift_eV": {"initial_state": -0.01, "final_state": 0.03}}, {"atom": "Ge108", "place": "2.1 Å into the Si₀.₂₅Ge₀.₇₅ from interface 1", "bonds_angstrom": {"Si99": 2.405, "Si116": 2.412, "Ge102": 2.452, "Ge117": 2.462}, "iao_charge": -0.04, "Ge 2p shift, eV": {"HSE06": 0.02, "r²SCAN": 0.01, "PBEsol": 0.01}, "parts_of_PBEsol's_shift_eV": {"initial_state": -0.03, "final_state": 0.04}}, {"atom": "Ge136", "place": "6.3 Å into the Si₀.₂₅Ge₀.₇₅ from interface 1", "bonds_angstrom": {"Si144": 2.408, "Si122": 2.42, "Si128": 2.422, "Ge138": 2.455}, "iao_charge": -0.07, "Ge 2p shift, eV": {"HSE06": 0.02, "r²SCAN": 0.02, "PBEsol": 0.02}, "parts_of_PBEsol's_shift_eV": {"initial_state": -0.02, "final_state": 0.04}}, {"atom": "Ge130", "place": "6.3 Å into the Si₀.₂₅Ge₀.₇₅ from interface 1", "bonds_angstrom": {"Si137": 2.406, "Si122": 2.419, "Ge142": 2.454, "Ge125": 2.464}, "iao_charge": -0.04, "Ge 2p shift, eV": {"HSE06": 0.04, "r²SCAN": 0.03, "PBEsol": 0.03}, "parts_of_PBEsol's_shift_eV": {"initial_state": 0.0, "final_state": 0.03}}, {"atom": "Ge141", "place": "7.7 Å into the Si₀.₂₅Ge₀.₇₅ from interface 1", "bonds_angstrom": {"Si133": 2.395, "Ge129": 2.449, "Ge149": 2.452, "Ge145": 2.459}, "iao_charge": -0.02, "Ge 2p shift, eV": {"HSE06": 0.01, "r²SCAN": 0.01, "PBEsol": 0.01}, "parts_of_PBEsol's_shift_eV": {"initial_state": -0.01, "final_state": 0.02}}, {"atom": "Ge154", "place": "6.3 Å into the Si₀.₂₅Ge₀.₇₅ from interface 2", "bonds_angstrom": {"Ge146": 2.436, "Ge162": 2.45, "Ge152": 2.45, "Ge168": 2.458}, "iao_charge": 0.0, "Ge 2p shift, eV": {"HSE06": 0.02, "r²SCAN": 0.02, "PBEsol": 0.03}, "parts_of_PBEsol's_shift_eV": {"initial_state": 0.01, "final_state": 0.02}}, {"atom": "Ge189", "place": "0.7 Å into the Si₀.₂₅Ge₀.₇₅ from interface 2", "bonds_angstrom": {"Ge5": 2.445, "Ge177": 2.445, "Ge2": 2.446, "Ge182": 2.446}, "iao_charge": 0.0, "Ge 2p shift, eV": {"HSE06": 0.0, "r²SCAN": 0.0, "PBEsol": 0.01}, "parts_of_PBEsol's_shift_eV": {"initial_state": 0.01, "final_state": 0.0}}, {"atom": "Ge7", "place": "0.7 Å into the Ge from interface 2", "bonds_angstrom": {"Ge15": 2.439, "Ge9": 2.446, "Ge185": 2.45, "Ge191": 2.451}, "iao_charge": 0.0, "Ge 2p shift, eV": {"HSE06": 0.01, "r²SCAN": 0.0, "PBEsol": 0.01}, "parts_of_PBEsol's_shift_eV": {"initial_state": 0.0, "final_state": 0.01}}], "agreement_of_the_functionals_on_those_shifts": {"margin": 0.1, "all methods": {"on_each_atom's_sign": {"agree": 0, "disagree": 0, "too_close_to_tell": 10}, "on_each_pair's_order": {"agree": 0, "disagree": 0, "too_close_to_tell": 45}}, "r²SCAN against HSE06": {"on_each_atom's_sign": {"agree": 0, "disagree": 0, "too_close_to_tell": 10}, "on_each_pair's_order": {"agree": 0, "disagree": 0, "too_close_to_tell": 45}, "mean_difference": -0.004, "mean_absolute_difference_as_percent_of_the_mean_size": null, "mean_absolute_difference_in_changes_between_atoms_as_percent_of_their_mean_size": null}, "PBEsol against HSE06": {"on_each_atom's_sign": {"agree": 0, "disagree": 0, "too_close_to_tell": 10}, "on_each_pair's_order": {"agree": 0, "disagree": 0, "too_close_to_tell": 45}, "mean_difference": 0.001, "mean_absolute_difference_as_percent_of_the_mean_size": null, "mean_absolute_difference_in_changes_between_atoms_as_percent_of_their_mean_size": null}}, "PBEsol's initial-state shifts of all the Ge atoms, with no hole": [{"layer": "Ge", "bonded_to": "four Ge", "atoms": 88, "mean_eV": 0.0, "range_eV": [-0.02, 0.01]}, {"layer": "Ge", "bonded_to": "three Ge and one Si", "atoms": 8, "mean_eV": -0.02, "range_eV": [-0.03, -0.01]}, {"layer": "Si₀.₂₅Ge₀.₇₅", "bonded_to": "four Ge", "atoms": 24, "mean_eV": 0.01, "range_eV": [-0.03, 0.03]}, {"layer": "Si₀.₂₅Ge₀.₇₅", "bonded_to": "three Ge and one Si", "atoms": 30, "mean_eV": -0.01, "range_eV": [-0.02, 0.01]}, {"layer": "Si₀.₂₅Ge₀.₇₅", "bonded_to": "two Ge and two Si", "atoms": 16, "mean_eV": -0.02, "range_eV": [-0.03, 0.0]}, {"layer": "Si₀.₂₅Ge₀.₇₅", "bonded_to": "three Si and one Ge", "atoms": 2, "mean_eV": -0.03, "range_eV": [-0.04, -0.02]}], "median minutes for one hole on 32 CPUs, with each functional starting from the last one's orbitals": {"PBEsol": 11.4, "r²SCAN": 16.0, "HSE06": 90.5}, "run_times": ["single points of the ground state in VASP, in PBEsol, then r²SCAN, then HSE06 (192 atoms): 8,773 s on 32 vCPUs (AMD EPYC).", "single points with a core hole in VASP, in PBEsol, then r²SCAN, then HSE06, 10 runs (192 atoms): 5,769 to 8,767 s each on 32 vCPUs (AMD EPYC)."]}